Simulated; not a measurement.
{"formula": "FrSb2Se4", "space_group": "P-1", "property": "orbital make-up of the electronic states", "method": {"name": "r²SCAN+rVV10, with Löwdin's projections of the states", "program": "our DFT code", "known_error": "In our tests on 61 crystals, our DFT code and VASP agreed within 0.05 eV on a centre and 1 point on a share nine times in ten, but another choice of orbitals often changes a share by 10 to 60% of itself, and typically moves a centre by 0.1 eV, or by 0.3 for an early metal's d and 0.7 for a metal's p."}, "notes": ["Our DFT code projects the states on free atoms' orbitals, made orthogonal by Löwdin's method, and our own script averages over energy, so counts and shares are approximate.", "A shell's centre is the mean energy of the middle 80% of its filled states, over all its element's atoms, and its marks are the means around their 10% and 90% points. Its count includes its share of the bonds, so a formally empty shell has one too.", "Energies are from the valence-band top, and states are counted down to −17 eV. A shell may have gaps between its marks, so its centre is a mean and needn't be a level. Weight in a distant band can pull a mark far out, and the centre too.", "The shares of the highest filled and the lowest empty state are means over any states that are degenerate with them. Those within 0.3 eV can differ, since a flatter band nearby can outweigh that state.", "The rest of the states lies in shells that aren't named, such as most elements' outer s, or in no orbital, as between the atoms. Most metals' empty p shells aren't projected on, so their neighbours' counts and shares take in part of that weight.", "These states are calculated without spin–orbit coupling, which would split Sb 5p and Se 4p.", "The remaining notes are on the crystal's structure and ground state.", "Nearly all the compounds of Fr from which the hull is built are copies of like elements' compounds, so a missing competing phase is likelier than usual.", "The gap in r²SCAN+rVV10 is typically 20 to 30% too narrow, by our tests."], "values": {"filled_shells": {"Sb 5s": {"electrons_per_atom": 1.8, "centre_eV": -8.56, "lower_mark_eV": -13.2, "upper_mark_eV": -1.9}, "Sb 5p": {"electrons_per_atom": 2.6, "centre_eV": null, "lower_mark_eV": null, "upper_mark_eV": -1.6}, "Se 4p": {"electrons_per_atom": 4.5, "centre_eV": -2.38, "lower_mark_eV": -5.7, "upper_mark_eV": -0.6}}, "shares_within_0.3_eV_of_the_valence_band_top_percent": {"Se 4p": 80, "Sb 5s": 10, "Sb 5p": 7, "the rest": 3}, "shares_within_0.3_eV_of_the_conduction_band_bottom_percent": {"Se 4p": 45, "Sb 5p": 37, "Sb 5s": 6, "the rest": 12}, "shares_of_the_highest_filled_state_percent": {"Se 4p": 80, "Sb 5s": 10, "Sb 5p": 7, "the rest": 3}, "shares_of_the_lowest_empty_state_percent": {"Se 4p": 43, "Sb 5p": 41, "Sb 5s": 6, "the rest": 10}}, "structure": {"cell": {"a": 6.622, "b": 7.078, "c": 9.955, "alpha": 80.25, "beta": 87, "gamma": 74.89}, "sites": [["Fr", "2i", 0.1694, 0.1734, 0.0612], ["Sb", "2i", 0.1591, 0.1875, 0.5366], ["Sb", "2i", 0.4271, 0.5998, 0.6665], ["Se", "2i", 0.086, 0.4823, 0.7074], ["Se", "2i", 0.2125, 0.8463, 0.3976], ["Se", "2i", 0.3267, 0.9331, 0.758], ["Se", "2i", 0.4014, 0.5863, 0.0853]], "relaxed_in": "r²SCAN+rVV10", "starting_structure": "a guess, made by putting other elements into another crystal's structure, with its cell estimated from like compounds, by learned potentials and a fit to DFT's volumes"}, "ground_state": {"method": "r²SCAN+rVV10", "program": "our DFT code", "energy_above_hull_meV_per_atom": 0, "magnetic_order": "none"}, "notes_on_the_results": {"notes": ["Part of Sb 5p lies far down, among the s bands, which pull its lower mark down to −10.6 eV, and can pull its centre too, which comes out at −3.87 eV, so neither is given as a value."]}, "run_times": {"this_property": ["Our DFT code, r²SCAN+rVV10 single point with density of states (14 atoms, 48 k-points, 486-point k-mesh for the density of states): 55 s on 16 vCPUs (AMD EPYC)."]}}